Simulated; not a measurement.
{"formula": "Y4Au5Zn3", "space_group": "Pm", "property": "plasma frequency and Fermi velocity", "method": {"name": "r²SCAN", "program": "The DFT code and BoltzTraP2 26.3.1", "known_error": "In our tests on 28 metals, its plasma frequencies missed the measured ones by 13% in the median and were mostly too high, most of all in the magnets Fe and FeSn, at 1.7 and 2.6 times the measured."}, "notes": ["BoltzTraP2 interpolated the bands from 1700 irreducible k-points. The sums over the Fermi surface are at 300 K, without spin–orbit coupling. The plasma frequency is Drude's, unscreened. All electrons are taken to have one mean free path λ, which isn't calculated. Correlations that make electrons heavier are left out."], "structure": {"cell": {"a": 6.9, "b": 4.545, "c": 7.882, "beta": 89.95}, "sites": [["Y", "1a", 0, 0, 0], ["Y", "1a", 0.5008, 0, 0.9264], ["Y", "1b", 0.0131, 0.5, 0.4184], ["Y", "1b", 0.5084, 0.5, 0.4938], ["Au", "1a", 0.2192, 0, 0.6399], ["Au", "1a", 0.2936, 0, 0.2976], ["Au", "1a", 0.7343, 0, 0.2995], ["Au", "1b", 0.2839, 0.5, 0.1006], ["Au", "1b", 0.7788, 0.5, 0.798], ["Zn", "1a", 0.8071, 0, 0.6309], ["Zn", "1b", 0.1894, 0.5, 0.785], ["Zn", "1b", 0.7037, 0.5, 0.1291]], "relaxed_in": "r²SCAN", "starting_structure": "a guess, made by putting other elements into another crystal's structure, and relaxing or resizing it with learned potentials"}, "values": {"plasma_frequency_eV": 3.62, "rms_fermi_velocity_1e5_m_per_s": 4.31, "resistivity_times_mean_free_path_1e-16_ohm_m2": 17.5, "lowest_plasma_frequency_eV": 3.01, "highest_plasma_frequency_eV": 3.96, "resistivity_times_mean_free_path_along_best_axis_1e-16_ohm_m2": 14.7, "resistivity_times_mean_free_path_along_worst_axis_1e-16_ohm_m2": 25.7}, "ground_state": {"method": "r²SCAN", "program": "dft", "energy_above_hull_meV_per_atom": 15, "magnetic_order": "none"}, "notes_on_the_results": {"notes": ["The plasma frequency is 3.96 eV along b, 3.81 at 2° from a and 3.01 at 2° from the normal to the ab plane, with a root mean square of 3.62. On their own k-mesh, these sums have 0.55 states per eV and atom at the Fermi level.", "The resistivity times λ is 14.7 × 10⁻¹⁶ Ω m² along b, 15.5 at 2° from a and 25.7 at 2° from the normal to the ab plane, with a harmonic mean of 17.5."]}, "run_times": {"this_property": ["r²SCAN single point with band energies, 8 runs (12 atoms, 180 k-points): from 19 s (bands at 91 k-points) to 64 s (bands at 850 k-points) on 16 vCPUs (AMD EPYC), summing to 5.4 min.", "BoltzTraP2, band interpolation and Boltzmann transport, 4 runs (12 atoms, 9 bands): from 3 s (91 irreducible k-points) to 16 s (1,700 irreducible k-points) on 4 vCPUs (AMD EPYC), summing to 29 s.", "Together these used 88 vCPU-minutes."]}}